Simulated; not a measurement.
{"material": "Pnma PtSi(101) on Fdd2 Ag₂O₃(110)", "family": "metals on semiconductors and insulators", "design": {"substrate": "Ag2O3", "film": "PtSi", "fit": 1}, "method": "One abrupt interface between two stoichiometric slabs in vacuum, at 0 K, with the film strained to the substrate. Indices are on the axes of each space group's standard setting. Each crystal was relaxed beforehand in r²SCAN+rVV10 in VASP. The learned potential PET-MAD ranked its faces and endings, and with D3 chose the arrangement, and but for magnetic metals and some other magnets set the film's thinning and inner displacements and each slab's far face, which DFT holds as they are. r²SCAN+rVV10 in our DFT code (PAW, 480 eV, dipole correction) relaxed up to 6 Å on each side of the interface, and the same atoms of each slab alone, for up to three pairs of endings. The values are those of the pair with the highest work of separation less the cost of its two cuts, which is the potential's less what the bare slabs gain in DFT. Band edges are those of the unstrained bulk crystals in HSE06, plus any spin–orbit shift from r²SCAN in VASP, lined up by the atoms' potentials in each slab's middle, and followed to the interface along any field there.", "check_against_measurements": {"summary": "The barriers were compared with published measurements on 249 pairs, whatever face was measured and with a pair's two barriers related by its measured gap, and were 0.45 eV off for electrons and 0.53 for holes (root mean square), with the largest misses on wide gaps. Their differences between two substrates under one metal beat predicting none, though for electrons only narrowly without the gaps of over 5 eV, but those between two metals on one substrate didn't: they were 0.44 eV off against 0.38, though 70% of those measured at 0.2 eV or more had the right sign. The works were compared with those of 62 pairs, mostly from liquid drops on ceramics or glass and then raised by 28% (the median by which the solid metals' calculated surface energies exceed their liquids' measured surface tensions), and were 0.76 J/m² too high on average, most of all on nitrides, SiC and diamond, and their differences were worse than predicting none (1.04 against 0.54 J/m²). The dipole is unchecked. Where two metals' barriers were calculated to differ by 0.65 eV or more, the measured difference was typically a third of that, so a ranking of metals is the calculation's, and may not hold in real contacts. The 25 electron barriers that were calculated at 0.6 eV or less, with 1.5 eV or more for holes, were 0.5 eV too low on average. About a fifth of the library was added after this comparison: most of its magnets, ordered alloys and semimetals, every crystal of over 24 atoms, and those with Pr, Nd or a noble gas. Eleven electron barriers with those metals, seven of them Cr's, were then 0.77 eV off, or 0.43 without Cr on BN, which was 2.2 eV too low. Three more were stopped unfinished.", "properties": {"electron barrier": {"bar": "missed, with an error in a change of substrate of 0.63 eV, against a bar of 0.40 and 1.31 for predicting no change", "least_change_taken_as_resolved": "0.65 eV"}, "hole barrier": {"bar": "missed, with an error in a change of substrate of 0.80 eV, against a bar of 0.40 and 1.71 for predicting no change", "least_change_taken_as_resolved": "0.8 eV"}}, "failed": {"a barrier's change between two metals on one substrate": "an error of 0.44 eV, against a bar of 0.40 and 0.38 for predicting no change", "work of separation": "an error in a change of 1.04 J/m², against a bar of 0.45 and 0.54 for predicting no change"}}, "known_limit": "Against measurements of liquid metals on crystals with a gap, this method's works of separation did worse than predicting no change. They are those of ideal, clean faces, and can be many times the measured ones, above all on diamond, SiC and nitrides. Our DFT code often warns that a k-mesh, which is shifted off Γ, lacks the crystal's symmetry. For 107 bulk crystals with that warning, the HSE06 gaps were within 0.1 eV of VASP's. Its effect on the slabs is untested.", "warnings": ["Nothing tests how far the two crystals would react in time, or whether this interface could be grown. Other faces, endings or oxygen contents can give very different values."], "caution": "Some of these results are doubtful; see the notes after them.", "substrate": {"formula": "Ag2O3", "space_group": "Fdd2", "lattice_lengths_A": [10.478, 12.9, 3.621], "face": "(110)", "cells_in_the_ending": 1, "outer_planes_before_relaxing": "O, Ag at 0.7 Å, AgO₂ at 1.4 Å, AgO₂ at 2.7 Å (the cut goes through a plane of O₂, and leaves it partly filled, with O)", "on_the_relaxed_bare_face": "each element's outermost atom lies at a depth of 0.0 Å for O and 0.9 Å for Ag", "hse06_gap_eV": 1.7, "r2scan_rvv10_gap_without_spin_orbit_coupling_eV": 0.71, "spin_orbit_coupling_included": true, "bare_ionisation_energy_eV": 8.02, "bare_electron_affinity_eV": 6.32}, "film": {"formula": "PtSi", "space_group": "Pnma", "lattice_lengths_A": [5.611, 3.606, 5.932], "face": "(101)", "cells_in_the_ending": 1, "outer_planes_before_relaxing": "Pt₂Si, Si at 0.9 Å, Si at 1.7 Å, Pt₂Si at 2.5 Å", "on_the_relaxed_bare_face": "each element's outermost atom lies at a depth of 0.0 Å for Si and 0.1 Å for Pt", "note": "The lattice lengths are the unstrained crystal's, and the bare levels the strained film's.", "bare_work_function_eV": 5.11}, "fit": "1 cell of PtSi(101) on 1 of Ag₂O₃(110), with [010] along [001], in 30.1 Å² and 84 atoms; the film is strained by +1.8% and +0.4% in the plane and −0.8% along its normal", "values": {"electron_barrier_eV": 0.16, "hole_barrier_eV": 1.54, "work_of_separation_J_per_m2": 4.83, "shortest_distance_across_A": 1.61, "interface_dipole_eV": -1.37}, "standard_errors": {"electron_barrier_eV": 0.06, "hole_barrier_eV": 0.06, "interface_dipole_eV": 0.06}, "definitions": {"electron_barrier_eV": "The substrate's conduction edge less the Fermi level.", "hole_barrier_eV": "The Fermi level less the substrate's valence edge.", "work_of_separation_J_per_m2": "The energy to part the interface into two relaxed slabs, with the film still strained.", "shortest_distance_across_A": "The shortest distance between an atom of the substrate and one of the film.", "interface_dipole_eV": "How far joining raises the film's levels against the substrate's, from where a common vacuum level puts them.", "standard_errors": "Rough allowances for tied endings, a field in a slab, charge in r²SCAN's bands or a semimetal's gap on the k-mesh. They aren't statistical, and leave out the method's own error."}, "search": ["the learned potential PET-MAD, with D3's dispersion, relaxed 32 placings, and has a work of separation of 4.93 J/m² for this one", "Ag₂O₃ ends, before relaxing and in one cell of its face, in O, Ag at 0.7 Å, AgO₂ at 1.4 Å, AgO₂ at 2.7 Å (the cut goes through a plane of O₂, and leaves it partly filled, with O)", "PtSi ends, before relaxing and in one cell of its face, in Pt₂Si, Si at 0.9 Å, Si at 1.7 Å, Pt₂Si at 2.5 Å"], "other_endings": [], "bonding": "shortest distance across 1.61 Å (Si–O, the film's atom first); contacts within 1.17 times their covalent radii and 0.7 Å of both atoms' shortest: Si–O 6.6 per nm² at 1.61–1.63 Å, Pt–O 3.3 per nm² at 2.12 Å, Si–Ag 3.3 per nm² at 2.55 Å, Pt–Ag 6.6 per nm² at 2.77–3.03 Å", "structure": {"cell_A": [[3.621, 0.0, 0.0], [0.0, 8.309, 0.0], [0.0, 0.0, 50.4]], "symbols": "O Ag O Ag O O Ag O Ag O O Ag O Ag O O Ag O Ag O O Ag O Ag O O Ag O Ag O O Ag O Ag O O Ag O Ag O O Ag O Ag O O Ag O Ag O O Ag O Ag O O Ag O Ag O Pt Pt Si Si Si Si Pt Pt Pt Pt Si Si Si Si Pt Pt Pt Pt Si Si Si Si Pt Pt", "substrate_atoms": 60, "positions_from_the_learned_potential_A": [[3.3, 2.69, 7.12], [1.52, 2.51, 7.83], [1.36, 4.85, 8.43], [1.6, 6.9, 8.67], [2.19, 0.57, 8.61], [0.46, 2.49, 9.75], [3.59, 4.43, 9.81], [3.27, 6.42, 9.94], [2.68, 1.22, 10.46], [1.44, 8.16, 11.17], [2.31, 4.09, 11.27], [2.73, 6.85, 11.87], [3.2, 1.68, 12.4], [0.0, 3.65, 12.65], [0.49, 5.61, 12.7], [2.3, 7.49, 13.76], [1.81, 1.15, 13.81], [1.4, 3.11, 14.04], [0.91, 6.24, 14.57], [3.28, 4.9, 15.26], [0.56, 0.75, 15.26], [0.91, 3.56, 15.96], [1.4, 6.69, 16.49], [1.81, 0.34, 16.72], [2.3, 2.31, 16.77], [0.49, 4.19, 17.83], [0.0, 6.16, 17.88], [3.21, 8.12, 18.11], [2.72, 2.94, 18.64], [1.47, 1.6, 19.33], [2.37, 5.75, 19.33], [2.72, 0.26, 20.02], [3.21, 3.39, 20.55], [0.0, 5.35, 20.78], [0.49, 7.32, 20.83], [2.3, 0.89, 21.89], [1.81, 2.86, 21.94], [1.4, 4.81, 22.17], [0.91, 7.95, 22.7], [3.28, 6.61, 23.4], [0.56, 2.45, 23.4], [0.91, 5.27, 24.09], [1.4, 0.09, 24.62], [1.81, 2.05, 24.85], [2.3, 4.02, 24.9], [0.5, 5.89, 25.95], [3.59, 7.86, 25.97], [3.18, 1.51, 26.27], [2.72, 4.69, 26.78], [1.41, 3.39, 27.61], [2.33, 7.4, 27.4], [2.68, 1.93, 28.2], [3.23, 5.2, 28.72], [0.02, 7.15, 28.84], [0.43, 0.77, 28.96], [2.39, 2.58, 30.12], [1.06, 4.04, 29.56], [1.41, 7.06, 30.33], [0.94, 1.13, 31.12], [1.02, 4.77, 31.61], [1.13, 4.34, 43.19], [2.96, 0.1, 43.16], [2.95, 5.94, 43.28], [2.96, 2.5, 42.67], [1.15, 0.4, 41.75], [1.14, 5.22, 41.05], [1.14, 2.73, 40.84], [2.95, 6.82, 40.8], [1.14, 0.32, 39.31], [2.95, 4.42, 39.27], [2.95, 1.99, 39.15], [2.95, 6.82, 38.44], [1.14, 4.76, 37.68], [1.15, 1.29, 37.01], [1.13, 7.15, 36.87], [2.97, 2.97, 36.86], [1.17, 4.79, 35.34], [2.95, 0.59, 35.34], [2.98, 6.37, 34.92], [2.93, 3.0, 34.45], [1.16, 0.93, 33.64], [1.19, 6.38, 31.76], [1.12, 3.19, 33.01], [3.02, 7.55, 32.91]], "relaxed_positions_A": [[3.3, 2.69, 7.12], [1.52, 2.51, 7.83], [1.36, 4.85, 8.43], [1.6, 6.9, 8.67], [2.19, 0.57, 8.61], [0.46, 2.49, 9.75], [3.59, 4.43, 9.81], [3.27, 6.42, 9.94], [2.68, 1.22, 10.46], [1.44, 8.16, 11.17], [2.31, 4.09, 11.27], [2.73, 6.85, 11.87], [3.2, 1.68, 12.4], [0.0, 3.65, 12.65], [0.49, 5.61, 12.7], [2.3, 7.49, 13.76], [1.81, 1.15, 13.81], [1.4, 3.11, 14.04], [0.91, 6.24, 14.57], [3.28, 4.9, 15.26], [0.56, 0.75, 15.26], [0.91, 3.56, 15.96], [1.4, 6.69, 16.49], [1.81, 0.34, 16.72], [2.3, 2.31, 16.77], [0.49, 4.19, 17.83], [0.0, 6.16, 17.88], [3.21, 8.12, 18.11], [2.72, 2.94, 18.64], [1.47, 1.6, 19.33], [2.37, 5.75, 19.33], [2.72, 0.26, 20.02], [3.21, 3.39, 20.55], [0.0, 5.35, 20.78], [0.49, 7.32, 20.83], [2.3, 0.89, 21.89], [1.81, 2.86, 21.94], [1.4, 4.81, 22.17], [0.91, 7.95, 22.7], [3.28, 6.61, 23.4], [0.56, 2.45, 23.4], [0.91, 5.27, 24.09], [1.4, 0.09, 24.62], [1.81, 2.05, 24.85], [2.3, 4.02, 24.9], [0.5, 5.89, 25.94], [3.6, 7.87, 25.97], [3.18, 1.52, 26.27], [2.74, 4.68, 26.79], [1.43, 3.39, 27.64], [2.35, 7.4, 27.4], [2.7, 1.92, 28.21], [3.24, 5.2, 28.73], [0.03, 7.15, 28.84], [0.45, 0.75, 28.96], [2.41, 2.57, 30.14], [1.08, 4.06, 29.59], [1.41, 7.04, 30.31], [0.96, 1.11, 31.12], [1.02, 4.78, 31.64], [1.13, 4.27, 43.17], [2.95, 0.03, 43.14], [2.94, 5.87, 43.26], [2.95, 2.44, 42.65], [1.14, 0.33, 41.73], [1.14, 5.15, 41.03], [1.14, 2.66, 40.82], [2.95, 6.75, 40.78], [1.14, 0.25, 39.29], [2.95, 4.36, 39.25], [2.95, 1.92, 39.13], [2.95, 6.75, 38.42], [1.14, 4.69, 37.66], [1.14, 1.25, 37.0], [1.14, 7.11, 36.87], [2.96, 2.94, 36.84], [1.15, 4.79, 35.31], [2.95, 0.55, 35.35], [2.95, 6.37, 34.91], [2.94, 3.0, 34.45], [1.15, 0.92, 33.66], [1.18, 6.4, 31.77], [1.12, 3.16, 32.99], [3.01, 7.55, 32.91]], "largest_force_eV_per_A": 0.018}, "notes_on_the_results": {"warnings": ["The slab of Ag₂O₃ carries a field, by which its levels are put 0.42 eV lower at the interface than in its middle. The values are less sure for that.", "Alone, the slab of Ag₂O₃ has states deep in its gap, as a face that isn't fully reconstructed does. Its bare levels, the dipole and the work may therefore be far from a real surface's, and so may the line-up where the crystals hardly bond.", "The joined cell has rearranged, moving an atom of Si in PtSi by 1.4 Å, and another search could end elsewhere.", "The crystals have begun to react or mix, and the values include that. These atoms have lost at least half of their shortest bonds to their own crystal, and are bonded to the other: 1 Si of PtSi (from Pt to O)."]}, "run_times": ["structure search with the learned potential PET-MAD and D3 (84 atoms): 234 s on 16 vCPUs (AMD EPYC).", "r²SCAN+rVV10 potentials and edges of a bulk crystal in our DFT code (10 atoms): 10 s on 16 vCPUs (Intel Xeon).", "HSE06 band edges of a bulk crystal in our DFT code (10 atoms): 29 s on 16 vCPUs (Intel Xeon).", "r²SCAN+rVV10 relaxation of a slab in our DFT code, 3 runs (24 to 84 atoms): 41 to 279 s each on 16 vCPUs (Intel Xeon).", "r²SCAN+rVV10 single point of a slab in our DFT code, 3 runs (24 to 84 atoms): 61 to 636 s each on 16 vCPUs (AMD EPYC, Intel Xeon)."]}